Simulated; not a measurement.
{"material": "Fm-3m NiSi₂(111) on P6₃/mmc SrAgP(0001)", "family": "metals on semiconductors and insulators", "design": {"substrate": "SrAgP", "film": "NiSi2", "fit": 1}, "method": "One abrupt interface between two stoichiometric slabs in vacuum, at 0 K, with the film strained to the substrate. Each crystal was relaxed beforehand in r²SCAN+rVV10 in VASP. The learned potential PET-MAD ranked its faces and endings, and with D3 chose the arrangement, and but for a ferromagnet set the film's thinning and inner displacements and each slab's far face, which DFT holds as they are. r²SCAN+rVV10 in our DFT code (PAW, 480 eV, dipole correction) relaxed up to 6 Å on each side of the interface, and the same atoms of each slab alone, for up to three pairs of endings. The values are those of the pair with the highest work of separation less what its two cuts cost in the potential. Band edges are those of the unstrained bulk crystals in HSE06, plus any spin–orbit shift from r²SCAN in VASP, lined up by the atoms' potentials in each slab's middle, and followed to the interface along any field there.", "check_against_measurements": {"summary": "The barriers were compared with published measurements on 249 pairs, whatever face was measured and with a pair's two barriers related by its measured gap, and were 0.45 eV off for electrons and 0.53 for holes (root mean square), with the largest misses on wide gaps. Their differences between two substrates under one metal beat predicting none, though for electrons only narrowly without the gaps of over 5 eV, but those between two metals on one substrate didn't: they were 0.44 eV off against 0.38, though 70% of those measured at 0.2 eV or more had the right sign. The works were compared with those of 62 pairs, mostly from liquid drops on ceramics or glass and then raised by 28% (the median by which the solid metals' calculated surface energies exceed their liquids' measured surface tensions), and were 0.76 J/m² too high on average, most of all on nitrides, SiC and diamond, and their differences were worse than predicting none (1.04 against 0.54 J/m²). The dipole is unchecked. Where two metals' barriers were calculated to differ by 0.65 eV or more, the measured difference was typically a third of that, so a ranking of metals is the calculation's, and may not hold in real contacts. The 25 electron barriers that were calculated at 0.6 eV or less, with 1.5 eV or more for holes, were 0.5 eV too low on average. About a fifth of the library was added after this comparison: most of its magnets, ordered alloys and semimetals, every crystal of over 24 atoms, and those with Pr, Nd or a noble gas. Eleven electron barriers with those metals, seven of them Cr's, were then 0.77 eV off, or 0.43 without Cr on BN, which was 2.2 eV too low. Three more were stopped unfinished.", "properties": {"electron barrier": {"bar": "missed, with an error in a change of substrate of 0.63 eV, against a bar of 0.40 and 1.31 for predicting no change", "least_change_taken_as_resolved": "0.65 eV"}, "hole barrier": {"bar": "missed, with an error in a change of substrate of 0.80 eV, against a bar of 0.40 and 1.71 for predicting no change", "least_change_taken_as_resolved": "0.8 eV"}}, "failed": {"a barrier's change between two metals on one substrate": "an error of 0.44 eV, against a bar of 0.40 and 0.38 for predicting no change", "work of separation": "an error in a change of 1.04 J/m², against a bar of 0.45 and 0.54 for predicting no change"}}, "warnings": ["SrAgP's bare levels, and so the dipole, are those of its partly filled plane, and may be far from a real surface's.", "Nothing tests whether the two crystals would react, or whether this interface could be grown. Other faces, endings or oxygen contents can give very different values."], "caution": "Some of these results are doubtful; see the notes after them.", "substrate": {"formula": "SrAgP", "space_group": "P6_3/mmc", "lattice_lengths_A": [4.394, 4.394, 8.251], "face": "(0001)", "cells_in_the_ending": 2, "outer_planes_before_relaxing": "AgP, Sr₂ at 2.1 Å", "hse06_gap_eV": 0.94, "spin_orbit_coupling_included": true, "bare_ionisation_energy_eV": 4.56, "bare_electron_affinity_eV": 3.62}, "film": {"formula": "NiSi2", "space_group": "Fm-3m", "lattice_lengths_A": [5.375, 5.375, 5.375], "face": "(111)", "cells_in_the_ending": 1, "outer_planes_before_relaxing": "Si, Ni at 0.8 Å, Si at 1.6 Å", "bare_work_function_eV": 4.66}, "fit": "8 cells of NiSi₂(111) on 6 of SrAgP(0001), with [10-1] along [01-10], in 100.3 Å² and 204 atoms; the film is strained by +0.1% and +0.1% in the plane and +0.1% along its normal", "values": {"electron_barrier_eV": 0.88, "hole_barrier_eV": 0.06, "work_of_separation_J_per_m2": 1.27, "shortest_distance_across_A": 2.27, "interface_dipole_eV": 0.17}, "standard_errors": {"electron_barrier_eV": 0.2, "hole_barrier_eV": 0.2}, "definitions": {"electron_barrier_eV": "The substrate's conduction edge less the Fermi level.", "hole_barrier_eV": "The Fermi level less the substrate's valence edge.", "work_of_separation_J_per_m2": "The energy to part the interface into two relaxed slabs, with the film still strained.", "shortest_distance_across_A": "The shortest distance between an atom of the substrate and one of the film.", "interface_dipole_eV": "How far joining raises the film's levels against the substrate's, from where a common vacuum level puts them.", "standard_errors": "Rough allowances for tied endings, a field in a slab or charge in r²SCAN's bands. They aren't statistical, and leave out the method's own error."}, "search": ["the learned potential PET-MAD, with D3's dispersion, relaxed 32 placings of 2 pairs of endings, and has a work of separation of 1.41 J/m² for this one", "SrAgP(0001) is made neutral by a partly filled outer plane, and ends, before relaxing and in 2 cells of its face, in AgP, Sr₂ at 2.1 Å", "NiSi₂ ends, before relaxing and in one cell of its face, in Si, Ni at 0.8 Å, Si at 1.6 Å"], "other_endings": ["in the same DFT with SrAgP ending in Sr, Ag₂P₂ at 2.1 Å, which ranks 0.21 J/m² behind: electron barrier 1.28 eV, hole barrier −0.33 eV, dipole +2.68 eV and work of separation 0.93 J/m²"], "bonding": "shortest distance across 2.27 Å (Si–P, the film's atom first); contacts within 1.17 times their covalent radii and 0.7 Å of both atoms' shortest: Si–P 4.0 per nm² at 2.27–2.44 Å, Ni–P 1.0 per nm² at 2.35 Å, Si–Ag 6.0 per nm² at 2.37–2.73 Å, Ni–Ag 3.0 per nm² at 2.60–2.68 Å, Si–Sr 2.0 per nm² at 3.49–3.51 Å", "structure": {"cell_A": [[-6.591, -3.805, 0.0], [6.591, -11.416, 0.0], [0.0, 0.0, 50.4]], "symbols": "Ag P Sr Sr Ag P Ag P Sr Sr Ag P Ag P Sr Sr Ag P Ag P Sr Sr Ag P Ag P Sr Sr Ag P Ag P Sr Sr Ag P Ag P Sr Sr Ag P Ag P Sr Sr Ag P Ag P Sr Sr Ag P Ag P Sr Sr Ag P Ag P Sr Sr Ag P Ag P Sr Sr Ag P Ag P Sr Sr Ag P Ag P Sr Sr Ag P Ag P Sr Sr Ag P Ag P Sr Sr Ag P Ag P Sr Sr Ag P Ag P Sr Sr Ag P Si Ni Si Si Ni Si Si Ni Si Si Ni Si Si Ni Si Si Ni Si Si Ni Si Si Ni Si Si Ni Si Si Ni Si Si Ni Si Si Ni Si Si Ni Si Si Ni Si Si Ni Si Si Ni Si Si Ni Si Si Ni Si Si Ni Si Si Ni Si Si Ni Si Si Ni Si Si Ni Si Si Ni Si Si Ni Si Si Ni Si Si Ni Si Si Ni Si Si Ni Si Si Ni Si Si Ni Si Si Ni Si", "substrate_atoms": 108, "positions_from_the_learned_potential_A": [[0.38, -4.85, 6.68], [2.13, -6.38, 7.3], [4.29, -7.67, 8.99], [0.1, -7.55, 9.08], [2.22, -6.33, 11.09], [-0.01, -5.08, 11.14], [-0.01, -10.16, 11.01], [-2.18, -8.87, 11.05], [4.39, -7.61, 13.13], [0.0, -7.61, 13.13], [0.0, -5.07, 15.19], [2.2, -6.34, 15.19], [-2.2, -8.88, 15.19], [0.0, -10.15, 15.19], [4.39, -7.61, 17.26], [0.0, -7.61, 17.26], [2.2, -6.34, 19.32], [0.0, -5.07, 19.32], [0.0, -10.15, 19.32], [-2.2, -8.88, 19.32], [4.39, -7.61, 21.38], [0.0, -7.61, 21.38], [0.0, -5.07, 23.45], [2.2, -6.34, 23.45], [-2.2, -8.88, 23.45], [0.0, -10.15, 23.45], [4.39, -7.61, 25.51], [0.0, -7.61, 25.51], [2.19, -6.25, 27.61], [-0.01, -5.09, 27.66], [-0.01, -10.25, 27.7], [-2.19, -8.88, 27.58], [4.13, -7.68, 29.55], [0.08, -7.65, 29.57], [-2.0, -8.99, 31.4], [-0.13, -10.53, 30.87], [-1.81, -1.05, 6.68], [-0.06, -2.57, 7.3], [2.1, -3.86, 8.99], [-2.1, -3.75, 9.08], [0.03, -2.52, 11.09], [4.38, -12.69, 11.14], [-2.21, -6.35, 11.01], [-4.38, -5.06, 11.05], [2.2, -3.81, 13.13], [-2.2, -3.81, 13.13], [-2.2, -1.27, 15.19], [0.0, -2.54, 15.19], [-4.39, -5.07, 15.19], [-2.2, -6.34, 15.19], [2.2, -3.81, 17.26], [-2.2, -3.81, 17.26], [0.0, -2.54, 19.32], [-2.2, -1.27, 19.32], [-2.2, -6.34, 19.32], [-4.39, -5.07, 19.32], [2.2, -3.81, 21.38], [-2.2, -3.81, 21.38], [-2.2, -1.27, 23.45], [0.0, -2.54, 23.45], [-4.39, -5.07, 23.45], [-2.2, -6.34, 23.45], [2.2, -3.81, 25.51], [-2.2, -3.81, 25.51], [0.06, -2.59, 27.58], [-2.16, -1.26, 27.45], [-2.22, -6.36, 27.66], [-4.36, -5.08, 27.56], [2.13, -3.71, 30.01], [-2.02, -3.81, 29.78], [-4.86, -4.55, 31.39], [-1.81, -6.36, 31.55], [2.58, -8.66, 6.68], [4.33, -10.18, 7.3], [-0.1, -0.06, 8.99], [2.29, -11.36, 9.08], [4.42, -10.13, 11.09], [2.19, -8.88, 11.14], [-4.41, -2.55, 11.01], [0.02, -12.67, 11.05], [0.0, 0.0, 13.13], [2.2, -11.42, 13.13], [2.2, -8.88, 15.19], [4.39, -10.15, 15.19], [0.0, -12.68, 15.19], [2.2, -13.95, 15.19], [0.0, 0.0, 17.26], [2.2, -11.42, 17.26], [4.39, -10.15, 19.32], [2.2, -8.88, 19.32], [2.2, -13.95, 19.32], [0.0, -12.68, 19.32], [0.0, 0.0, 21.38], [2.2, -11.42, 21.38], [2.2, -8.88, 23.45], [4.39, -10.15, 23.45], [0.0, -12.68, 23.45], [2.2, -13.95, 23.45], [0.0, 0.0, 25.51], [2.2, -11.42, 25.51], [4.34, -10.12, 27.45], [2.14, -8.87, 27.54], [2.27, -13.87, 27.7], [-0.01, -12.72, 27.32], [6.53, -11.39, 29.2], [2.51, -11.07, 29.92], [-0.26, -13.13, 31.35], [2.25, -13.69, 30.75], [0.68, -13.3, 43.72], [-4.81, -3.79, 42.96], [6.17, -11.4, 42.24], [-4.81, -3.8, 40.68], [6.17, -11.41, 39.88], [0.68, -13.31, 39.13], [6.18, -11.4, 37.57], [0.7, -13.31, 36.82], [-4.81, -3.81, 36.09], [0.74, -13.32, 34.43], [-4.82, -3.88, 33.89], [6.17, -11.46, 32.88], [0.68, -9.5, 43.72], [1.78, -11.4, 42.96], [-0.42, -11.4, 42.24], [1.78, -11.41, 40.68], [-0.42, -11.41, 39.88], [0.68, -9.5, 39.13], [-0.41, -11.42, 37.56], [0.69, -9.51, 36.83], [1.8, -11.4, 36.05], [0.73, -9.52, 34.49], [1.88, -11.39, 33.8], [-0.32, -11.21, 33.03], [3.97, -11.4, 43.72], [-1.52, -1.89, 42.96], [2.88, -13.31, 42.24], [-1.52, -1.89, 40.68], [2.88, -13.31, 39.88], [3.98, -11.41, 39.13], [2.89, -13.3, 37.56], [4.0, -11.4, 36.8], [-1.53, -1.89, 36.01], [4.05, -11.33, 34.39], [-1.58, -1.89, 33.72], [2.83, -13.34, 32.91], [3.97, -7.6, 43.72], [5.07, -9.5, 42.96], [2.88, -9.5, 42.24], [5.08, -9.5, 40.68], [2.88, -9.5, 39.88], [3.98, -7.6, 39.13], [2.89, -9.51, 37.57], [3.97, -7.62, 36.81], [5.1, -9.49, 36.0], [3.95, -7.61, 34.41], [5.16, -9.42, 33.72], [2.93, -9.48, 32.82], [-2.62, -7.6, 43.72], [-1.52, -9.5, 42.96], [2.88, -5.69, 42.24], [-1.52, -9.5, 40.68], [2.88, -5.7, 39.88], [-2.61, -7.6, 39.13], [2.87, -5.71, 37.57], [-2.63, -7.59, 36.85], [-1.52, -9.5, 36.14], [-2.66, -7.63, 34.55], [-1.54, -9.48, 33.94], [2.79, -5.73, 32.93], [-2.62, -3.79, 43.72], [-1.52, -5.69, 42.96], [-3.72, -5.69, 42.24], [-1.52, -5.7, 40.68], [-3.71, -5.7, 39.88], [-2.61, -3.8, 39.13], [-3.73, -5.69, 37.58], [-2.61, -3.8, 36.82], [-1.53, -5.7, 36.05], [-2.62, -3.8, 34.43], [-1.54, -5.69, 33.78], [-3.72, -5.91, 32.97], [0.68, -5.69, 43.72], [1.78, -7.6, 42.96], [-0.42, -7.6, 42.24], [1.78, -7.6, 40.68], [-0.42, -7.6, 39.88], [0.68, -5.7, 39.13], [-0.42, -7.61, 37.58], [0.67, -5.72, 36.81], [1.78, -7.6, 36.02], [0.65, -5.72, 34.45], [1.75, -7.63, 33.71], [-0.43, -7.61, 33.04], [0.68, -1.89, 43.72], [1.78, -3.79, 42.96], [-0.42, -3.79, 42.24], [1.78, -3.8, 40.68], [-0.42, -3.8, 39.88], [0.68, -1.89, 39.13], [-0.43, -3.81, 37.58], [0.66, -1.91, 36.84], [1.76, -3.8, 36.08], [0.61, -1.95, 34.48], [1.75, -3.87, 33.82], [-0.38, -3.73, 32.83]], "relaxed_positions_A": [[0.38, -4.85, 6.68], [2.13, -6.38, 7.3], [4.29, -7.67, 8.99], [0.1, -7.55, 9.08], [2.22, -6.33, 11.09], [-0.01, -5.08, 11.14], [-0.01, -10.16, 11.01], [-2.18, -8.87, 11.05], [4.39, -7.61, 13.13], [0.0, -7.61, 13.13], [0.0, -5.07, 15.19], [2.2, -6.34, 15.19], [-2.2, -8.88, 15.19], [0.0, -10.15, 15.19], [4.39, -7.61, 17.26], [0.0, -7.61, 17.26], [2.2, -6.34, 19.32], [0.0, -5.07, 19.32], [0.0, -10.15, 19.32], [-2.2, -8.88, 19.32], [4.39, -7.61, 21.38], [0.0, -7.61, 21.38], [0.0, -5.07, 23.45], [2.2, -6.34, 23.45], [-2.2, -8.88, 23.45], [0.0, -10.15, 23.45], [4.39, -7.61, 25.51], [0.0, -7.61, 25.51], [2.19, -6.26, 27.6], [0.0, -5.08, 27.7], [-0.01, -10.21, 27.65], [-2.19, -8.87, 27.54], [4.21, -7.68, 29.49], [0.09, -7.68, 29.63], [-2.08, -9.02, 31.42], [-0.14, -10.48, 30.92], [-1.81, -1.05, 6.68], [-0.06, -2.57, 7.3], [2.1, -3.86, 8.99], [-2.1, -3.75, 9.08], [0.03, -2.52, 11.09], [4.38, -12.69, 11.14], [-2.21, -6.35, 11.01], [-4.38, -5.06, 11.05], [2.2, -3.81, 13.13], [-2.2, -3.81, 13.13], [-2.2, -1.27, 15.19], [0.0, -2.54, 15.19], [-4.39, -5.07, 15.19], [-2.2, -6.34, 15.19], [2.2, -3.81, 17.26], [-2.2, -3.81, 17.26], [0.0, -2.54, 19.32], [-2.2, -1.27, 19.32], [-2.2, -6.34, 19.32], [-4.39, -5.07, 19.32], [2.2, -3.81, 21.38], [-2.2, -3.81, 21.38], [-2.2, -1.27, 23.45], [0.0, -2.54, 23.45], [-4.39, -5.07, 23.45], [-2.2, -6.34, 23.45], [2.2, -3.81, 25.51], [-2.2, -3.81, 25.51], [0.05, -2.59, 27.59], [-2.15, -1.27, 27.49], [-2.21, -6.37, 27.68], [-4.36, -5.07, 27.57], [2.16, -3.7, 29.98], [-2.03, -3.83, 29.78], [-4.84, -4.57, 31.44], [-1.82, -6.39, 31.57], [2.58, -8.66, 6.68], [4.33, -10.18, 7.3], [-0.1, -0.06, 8.99], [2.29, -11.36, 9.08], [4.42, -10.13, 11.09], [2.19, -8.88, 11.14], [-4.41, -2.55, 11.01], [0.02, -12.67, 11.05], [0.0, 0.0, 13.13], [2.2, -11.42, 13.13], [2.2, -8.88, 15.19], [4.39, -10.15, 15.19], [0.0, -12.68, 15.19], [2.2, -13.95, 15.19], [0.0, 0.0, 17.26], [2.2, -11.42, 17.26], [4.39, -10.15, 19.32], [2.2, -8.88, 19.32], [2.2, -13.95, 19.32], [0.0, -12.68, 19.32], [0.0, 0.0, 21.38], [2.2, -11.42, 21.38], [2.2, -8.88, 23.45], [4.39, -10.15, 23.45], [0.0, -12.68, 23.45], [2.2, -13.95, 23.45], [0.0, 0.0, 25.51], [2.2, -11.42, 25.51], [4.35, -10.13, 27.45], [2.16, -8.85, 27.53], [2.26, -13.89, 27.66], [-0.01, -12.71, 27.39], [6.55, -11.39, 29.26], [2.41, -11.12, 29.78], [-0.14, -13.08, 31.4], [2.29, -13.71, 30.85], [0.67, -13.32, 43.8], [-4.83, -3.81, 43.04], [6.16, -11.42, 42.33], [-4.82, -3.82, 40.76], [6.16, -11.42, 39.96], [0.67, -13.33, 39.21], [6.16, -11.41, 37.64], [0.69, -13.31, 36.88], [-4.83, -3.83, 36.15], [0.74, -13.32, 34.5], [-4.82, -3.87, 33.95], [6.18, -11.45, 32.93], [0.67, -9.52, 43.8], [1.76, -11.42, 43.04], [-0.43, -11.42, 42.33], [1.77, -11.43, 40.76], [-0.43, -11.42, 39.96], [0.67, -9.52, 39.21], [-0.43, -11.43, 37.63], [0.68, -9.52, 36.91], [1.79, -11.41, 36.1], [0.72, -9.51, 34.55], [1.85, -11.39, 33.86], [-0.37, -11.18, 33.08], [3.96, -11.42, 43.8], [-1.53, -1.91, 43.04], [2.86, -13.32, 42.33], [-1.53, -1.91, 40.76], [2.86, -13.33, 39.96], [3.96, -11.43, 39.21], [2.89, -13.3, 37.62], [3.99, -11.39, 36.85], [-1.54, -1.89, 36.06], [4.04, -11.31, 34.43], [-1.56, -1.87, 33.79], [2.83, -13.34, 33.02], [3.96, -7.61, 43.8], [5.06, -9.52, 43.04], [2.86, -9.52, 42.33], [5.06, -9.52, 40.76], [2.86, -9.52, 39.96], [3.96, -7.62, 39.21], [2.88, -9.52, 37.64], [3.95, -7.63, 36.86], [5.09, -9.49, 36.03], [3.93, -7.6, 34.44], [5.16, -9.41, 33.74], [2.91, -9.49, 32.83], [-2.63, -7.61, 43.8], [-1.53, -9.52, 43.04], [2.86, -5.71, 42.33], [-1.53, -9.52, 40.76], [2.86, -5.72, 39.96], [-2.63, -7.62, 39.21], [2.85, -5.72, 37.64], [-2.65, -7.59, 36.94], [-1.54, -9.5, 36.19], [-2.66, -7.62, 34.62], [-1.54, -9.45, 34.0], [2.78, -5.73, 33.0], [-2.63, -3.81, 43.8], [-1.53, -5.71, 43.04], [-3.73, -5.71, 42.33], [-1.53, -5.72, 40.76], [-3.73, -5.72, 39.96], [-2.63, -3.82, 39.21], [-3.75, -5.69, 37.65], [-2.62, -3.8, 36.88], [-1.54, -5.7, 36.08], [-2.61, -3.79, 34.47], [-1.55, -5.69, 33.8], [-3.72, -5.92, 33.04], [0.67, -5.71, 43.8], [1.76, -7.61, 43.04], [-0.43, -7.62, 42.33], [1.77, -7.62, 40.76], [-0.43, -7.62, 39.96], [0.67, -5.72, 39.21], [-0.43, -7.62, 37.65], [0.65, -5.73, 36.88], [1.76, -7.62, 36.06], [0.64, -5.73, 34.5], [1.73, -7.63, 33.77], [-0.44, -7.62, 33.07], [0.67, -1.91, 43.8], [1.76, -3.81, 43.04], [-0.43, -3.81, 42.33], [1.77, -3.82, 40.76], [-0.43, -3.81, 39.96], [0.67, -1.91, 39.21], [-0.44, -3.82, 37.65], [0.63, -1.92, 36.92], [1.74, -3.81, 36.14], [0.62, -1.95, 34.55], [1.74, -3.86, 33.89], [-0.39, -3.73, 32.88]], "largest_force_eV_per_A": 0.043}, "notes_on_the_results": {"known_limit": "The crystals have begun to react or mix, which the values include, where atoms have lost at least half of their shortest bonds to their own crystal and are bonded to the other: 1 Ag of SrAgP (from P to Si) and 1 P of SrAgP (from Ag to Ni). Against measurements of liquid metals on crystals with a gap, this method's works of separation did worse than predicting no change. They are those of ideal, clean faces, and can be many times the measured ones, above all on diamond, SiC and nitrides. Where a line on other endings gives only their values, their warnings weren't printed. Such an ending may have a field, charge in its bands, next to no gap or rearranged atoms, as about half of those in a test of junctions did.", "warnings": ["The Fermi level has reached r²SCAN's own valence band, whose carriers hold it back, so the barriers are less sure. The edges are read just behind the relaxed atoms."]}, "run_times": ["structure search with the learned potential PET-MAD and D3 (204 atoms): 405 s on 16 vCPUs (AMD EPYC).", "r²SCAN+rVV10 potentials and edges of a bulk crystal in our DFT code (6 atoms): 4 s on 16 vCPUs (AMD EPYC).", "HSE06 band edges of a bulk crystal in our DFT code (6 atoms): 20 s on 16 vCPUs (Intel Xeon).", "r²SCAN+rVV10 relaxation of a slab in our DFT code, 5 runs (96 to 204 atoms): 55 to 630 s each on 16 vCPUs (AMD EPYC).", "r²SCAN+rVV10 single point of a slab in our DFT code (204 atoms): 394 s on 60 vCPUs (AMD EPYC).", "r²SCAN+rVV10 single point of a slab in our DFT code, 2 runs (96 to 108 atoms): 86 to 170 s each on 16 vCPUs (AMD EPYC).", "r²SCAN+rVV10 single point of a slab in our DFT code (204 atoms): 1,825 s on 60 vCPUs (AMD EPYC).", "r²SCAN+rVV10 single point of a slab in our DFT code (108 atoms): 1,049 s on 16 vCPUs (AMD EPYC)."]}